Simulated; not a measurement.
{"material": "a (001) superlattice of perovskite SrTiO₃ and CaTiO₃, with 1 and 3 planes of cations in turn, stress-free", "wanted": "its energy against competing phases", "series": ["a (001) superlattice of perovskite SrTiO₃ and another oxide, with 1 and 3 planes of cations in turn, stress-free: that oxide changes", "a (001) superlattice of perovskite SrTiO₃ and CaTiO₃, stress-free: the number of planes of each changes", "a (hkl) superlattice of perovskite SrTiO₃ and CaTiO₃, with 1 and 3 planes of cations in turn, stress-free: the layers' plane changes"], "method": "Plane-wave PAW DFT in VASP 6.6.1 (a patched build, r10), at 0 K and without spin, in a neutral periodic cell, Sr₄Ca₁₂Ti₁₆O₄₈. It has a cutoff of 600 eV, mostly the GW potentials, a correction for Pulay stress, and 4 k-points, moved a quarter of a step off Γ. The learned potential PET-MAD searched for distortions from 34 shaken starts, and PBEsol relaxed its lowest 3 minima and went on from the lowest. Each functional relaxed the atoms and the lattice itself, and went on downhill wherever a vibration at Γ was unstable, alone or with a strain, whose stiffness was taken from the learned potential. So only distortions with this cell's period were tried. Each other phase has its own search and relaxations, in a cell and on a k-mesh of its own. HSE06's energies are for the r²SCAN+rVV10 structures, as PBEsol's on a fine k-mesh plus the hybrid's change from it on a coarse one.", "definitions": "A formula unit is that of the undoped host, SrTiO₃, with its share of any added or missing atoms. Energies have no zero-point or thermal part, and no surfaces. A cell's framework is the bonds of the cations on Ti's sites, up to 1.3 times each one's mean length. The cell counts as its phase while it keeps most of the ideal framework's bonds, gains few others, and keeps roughly its shape, so it may be tilted, distorted, or rebuilt around a dopant. Coordinations are Hoppe's effective ones. Other compounds of these elements, which weren't tried, may lie lower.", "known_errors": ["These energies have no check against measurements for such oxides.", "No superlattice has a check against measurements.", "In four cases, finer k-meshes moved these energies by up to 1.5 meV per formula unit (6% of that difference), and HSE06's by up to 4 meV (1% of that one).", "The learned potential slightly favours polar forms. Of the first 135 cells that were searched again from another seed, two ended lower, by 1 and 4 meV per formula unit. "], "a_formula_unit_could_split_into": {"perovskite SrTiO₃": 0.25, "perovskite CaTiO₃": 0.75}, "its energy over the compounds into which it could split, in meV per formula unit": {"r²SCAN+rVV10": 40.8, "PBEsol": 35.9, "LDA": 40.5, "HSE06": 37.2, "methods_agree_on_the_sign": "yes"}, "each_phase_in_r²SCAN+rVV10": {"perovskite": {"space_group": "Pmc2_1", "a_b_c_A": [3.839, 3.839, 3.826], "volume_per_formula_unit_A3": 56.37, "mean_bond_A_and_coordination": {"Sr": [2.648, 9.7], "Ca": [2.492, 8.0], "Ti": [1.95, 5.9]}, "framework's_bonds": {"ideal": 96, "lost": 0, "new": 0}, "largest_shift_from_an_ideal_site_A": 0.45, "HSE06_gap_eV": 3.94}, "perovskite SrTiO₃": {"space_group": "Cc", "a_b_c_A": [3.899, 3.899, 3.894], "volume_per_formula_unit_A3": 59.2, "mean_bond_A_and_coordination": {"Sr": [2.743, 11.7], "Ti": [1.949, 5.9]}, "framework's_bonds": {"ideal": 24, "lost": 0, "new": 0}, "largest_shift_from_an_ideal_site_A": 0.13, "HSE06_gap_eV": 3.49}, "perovskite CaTiO₃": {"space_group": "Pnma", "a_b_c_A": [3.813, 3.813, 3.802], "volume_per_formula_unit_A3": 55.25, "mean_bond_A_and_coordination": {"Ca": [2.462, 7.7], "Ti": [1.953, 6.0]}, "framework's_bonds": {"ideal": 24, "lost": 0, "new": 0}, "largest_shift_from_an_ideal_site_A": 0.44, "HSE06_gap_eV": 3.97}}, "run_times": ["a search with the learned potential PET-MAD, 3 runs (20 to 80 atoms): 93 to 401 s each on 16 vCPUs (AMD EPYC).", "PBEsol relaxation in VASP, 6 runs (80 atoms): 768 to 1,734 s each on 32 vCPUs (AMD EPYC, Intel Xeon).", "PBEsol forces on displaced atoms in VASP, 9 runs (80 atoms): 2,581 to 5,918 s each on 32 vCPUs (AMD EPYC, Intel Xeon).", "r²SCAN+rVV10 relaxation in VASP, 2 runs (80 atoms): 2,117 to 2,860 s each on 32 vCPUs (AMD EPYC, Intel Xeon).", "PBEsol permittivity and Born charges by perturbation theory in VASP, 2 runs (80 atoms): 4,850 to 9,428 s each on 32 vCPUs (AMD EPYC).", "r²SCAN+rVV10 forces on displaced atoms in VASP, 9 runs (80 atoms): 1,125 to 2,997 s each on 32 vCPUs (AMD EPYC, Intel Xeon).", "r²SCAN+rVV10 relaxation under constant forces in VASP, 2 runs (80 atoms): 3,340 to 4,372 s each on 32 vCPUs (AMD EPYC).", "r²SCAN+rVV10 levels on a fine mesh in VASP (80 atoms): 2,689 s on 32 vCPUs (AMD EPYC).", "PBEsol relaxation under constant forces in VASP, 2 runs (80 atoms): 1,399 to 1,444 s each on 32 vCPUs (AMD EPYC).", "PBEsol levels on a fine mesh in VASP, 2 runs (80 atoms): 2,265 to 2,485 s each on 32 vCPUs (AMD EPYC, Intel Xeon).", "LDA relaxation in VASP, 2 runs (80 atoms): 880 to 1,472 s each on 32 vCPUs (AMD EPYC).", "LDA forces on displaced atoms in VASP, 3 runs (80 atoms): 2,066 to 3,334 s each on 32 vCPUs (AMD EPYC).", "LDA permittivity and Born charges by perturbation theory in VASP (80 atoms): 10,415 s on 32 vCPUs (AMD EPYC).", "LDA relaxation under constant forces in VASP (80 atoms): 1,396 s on 32 vCPUs (AMD EPYC).", "LDA levels on a fine mesh in VASP (80 atoms): 2,067 s on 32 vCPUs (Intel Xeon).", "HSE06 single point in VASP, 3 runs (20 to 80 atoms): 371 to 4,411 s each on 32 vCPUs (AMD EPYC, Intel Xeon).", "dielectric-dependent hybrid single point in VASP (80 atoms): 6,421 s on 32 vCPUs (AMD EPYC).", "PBEsol relaxation in VASP, 4 runs (20 atoms): 103 to 316 s each on 16 vCPUs (AMD EPYC, Intel Xeon).", "PBEsol forces on displaced atoms in VASP, 4 runs (20 atoms): 582 to 1,289 s each on 16 vCPUs (AMD EPYC).", "r²SCAN+rVV10 relaxation in VASP, 3 runs (20 atoms): 293 to 1,237 s each on 16 vCPUs (AMD EPYC).", "PBEsol permittivity and Born charges by perturbation theory in VASP, 2 runs (20 atoms): 872 to 1,308 s each on 16 vCPUs (AMD EPYC).", "r²SCAN+rVV10 forces on displaced atoms in VASP, 6 runs (20 atoms): 498 to 1,066 s each on 16 vCPUs (AMD EPYC, Intel Xeon).", "LDA relaxation in VASP, 2 runs (20 atoms): 141 to 856 s each on 16 vCPUs (AMD EPYC).", "LDA forces on displaced atoms in VASP, 4 runs (20 atoms): 135 to 623 s each on 16 vCPUs (AMD EPYC).", "PBEsol levels on a fine mesh in VASP, 2 runs (20 atoms): 107 to 176 s each on 16 vCPUs (AMD EPYC, Intel Xeon)."]}